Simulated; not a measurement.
{"series": "Pairs of N on a site of C with a defect between the sites in 4H-SiC, at the charge 0", "what_changes": "the partner", "about": "These values are gathered from the members' own records, and the series may have further members that aren't given here. A pair of members is compared in the methods that have both. The methods disagree on it if two put it in opposite orders, each by more than any stated margin, and it's otherwise too close to tell if one is within that margin. Signs are counted likewise. A percentage is null where the mean size is within the margin. Agreement between methods doesn't show that they're right.", "quantities": [{"quantity": "the relaxation volume, in Å³", "methods_and_checks": ["Plane-wave PAW DFT, from supercells' stresses, with each method on its own lattice. Against measurements, and as a share of their mean size, HSE06 missed the volumes of 12 dopants in Si, Ge, GaAs and diamond by 20% on average, the pressure shifts of 16 levels in Si, Ge, GaAs and InP by 19%, and the traceless dipoles of 6 defects in Si and diamond by 26%, with every clear sign right. Most of those levels' shifts are largely the band's own. No other host was checked, and so no oxide or nitride."], "members": [{"member": "an interstitial F", "HSE06": 5.7, "DD-r²SCAN": 5.8, "r²SCAN": 6.1}, {"member": "an interstitial H", "HSE06": -0.2, "DD-r²SCAN": -0.2, "r²SCAN": -0.1}, {"member": "an interstitial N", "HSE06": 9.0, "DD-r²SCAN": 9.0, "r²SCAN": 9.2}], "agreement": {"margin": 0.7, "all methods": {"on_each_member's_sign": {"agree": 2, "disagree": 0, "too_close_to_tell": 1}, "on_each_pair's_order": {"agree": 3, "disagree": 0}}, "DD-r²SCAN against HSE06": {"on_each_member's_sign": {"agree": 2, "disagree": 0, "too_close_to_tell": 1}, "on_each_pair's_order": {"agree": 3, "disagree": 0}, "mean_difference": 0.0333, "mean_absolute_difference_as_percent_of_the_mean_size": 0.7, "mean_absolute_difference_in_changes_between_members_as_percent_of_their_mean_size": 1.1}, "r²SCAN against HSE06": {"on_each_member's_sign": {"agree": 2, "disagree": 0, "too_close_to_tell": 1}, "on_each_pair's_order": {"agree": 3, "disagree": 0}, "mean_difference": 0.233, "mean_absolute_difference_as_percent_of_the_mean_size": 4.7, "mean_absolute_difference_in_changes_between_members_as_percent_of_their_mean_size": 3.3}}}]}